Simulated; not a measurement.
{"property": "local vibrational modes of a defect", "host": "monoclinic HfO₂", "formula": "HfO2", "defect": "N on a site of O paired with a vacancy of O", "symbol": "N_O–v_O", "charge": "+3", "space_group_of_the_host": "P2_1/c", "series": ["Local modes of N on a site of O paired with another defect, in monoclinic HfO₂", "Local modes of N_O–v_O in monoclinic HfO₂, by charge", "Local modes of N_O–v_O(+3) across hosts"], "method": "Every value is calculated by DFT, and not measured, in the plane-wave PAW program VASP 6.6.1, and is in the meta-GGA r²SCAN unless it's under another method's name. The cell has 96 sites, on the lattice of r²SCAN in our DFT code, with one mean-value k-point, a cutoff of 500 eV and the PAW files Hf_sv_GW, N_GW_new and O_GW_new. Its charge has a uniform background, and its forces no correction for that. Each run began with a rough one in PBEsol, from neutral atoms, whose mismatch in charge can set off a BRMIX warning there. The form and spin that it starts from were the lowest at this charge in HSE06, in a search of many sites, shapes and spins in our DFT code, on an earlier build, in which this charge is stable for some Fermi levels. That leaves out states whose carrier spreads into the host's bands. Such a search misses a lower form in about 4% of cases. r²SCAN relaxed that start, and moved the light atom (N#1) by ±0.02 Å along three axes. The other force constants began as the perfect supercell's in r²SCAN, with guessed springs for new bonds. Those that a local mode needs were then calculated, by further moves along it, until at least 95% of it lay along calculated moves. That analysis is by our own code. To compare methods, the screened hybrid HSE06 and the GGAs PBEsol and RPBE were each set to relax the defect in that cell, and to move one light atom there along its stiffest axis. All keep that one lattice. Each method's own would change its values. There is no dispersion term, spin–orbit coupling, temperature or zero-point expansion of the lattice.", "lab_check": "For modes of heavier atoms, r²SCAN passed a check against 45 measured lines in semiconductors, with none in an oxide. It found no mode for one. Its harmonic values of the rest were 2.0% off on average and 9% at worst, and its changes between defects in one host were 8% off, with the right sign in 269 of the 270 that were over 3%. HSE06 was about 2% off, and PBEsol and RPBE 3 to 4% too low. Over both H and heavier atoms, 45 isotope shifts were 4.6% off. Most of the measured lines were read in abstracts, reviews and tables, and no mode in a gap of the host's bands was among them.", "known_error": "In 95 defects in oxides, nitrides and other crystals with wide gaps, a cell of about twice this size changed local modes by 0.5% on average and 2.6% at most, but for one that relaxed otherwise. A 2×2×2 k-mesh changed those of about 120 defects by 0.2% on average and 3% at most. Harder PAW files at 950 eV changed 115 defects' modes by 0.5% on average and 7% at most. Moving every atom changed three defects' by at most 0.2%. A mode near a band's edge can count as local in one cell and not in another, and one can be missed if it's weakly localised, above all in a gap, or if it lies mostly on a displaced neighbour. Under 1,000 cm⁻¹ HSE06's values, which come from its forces, are now and then rough. ", "definitions": "A local mode here lies outside the perfect crystal's phonon bands (over 1% above their top, or in a gap and 2.5% clear of them), and has at least 30% of its kinetic energy on the light atoms and their neighbours. The defect's other atoms may have modes of their own, which are given apart, and only where they were calculated and lie over 2% above the bands. The point group is that of the atoms within about 3 Å of the defect, to 0.05 Å. Modes that it makes degenerate are given as one, at their mean, since the cell's shape and its k-points can split them, and can lower the point group too. Wavenumbers are harmonic unless they're called anharmonic, and are for each element's commonest isotope. Whether a mode shows in infrared absorption or Raman scattering isn't calculated. A light atom's force constants and own wavenumbers are with every other atom held, along its three principal axes, and aren't lines of a spectrum. Its quartiles are those of the wavenumbers among which its kinetic energy along that axis is shared once all atoms move. Inside the host's bands these are rough, since they rest mostly on the perfect crystal's force constants, and are no sharp lines. A small v is a vacancy.", "notes": ["In the search this charge was stable over less than 0.15 eV of Fermi levels in HSE06 and not stable in r²SCAN, so it may not occur in equilibrium."], "structure_in_r²SCAN": {"shape": "One N lies 0.71 Å from a 3-fold site of O, with 1 O at 1.53 Å and 3 Hf at 2.15 to 2.33 Å. A 3-fold site of O is empty, 2.43 Å from the N. Of the host's other atoms, these have drawn apart: Hf–O from 2.14 to 3.00 Å.", "point_group": "C1", "atoms_Å": {"N#1": "0.000 0.000 0.000", "O#2": "0.112 -0.343 -1.482", "Hf#3": "-1.699 -0.910 0.951", "Hf#4": "1.460 1.611 0.567", "Hf#5": "-1.121 1.315 -1.566"}, "largest_force_left_eV/Å": 0.007}, "electrons_in_r²SCAN": {"net_spin_μB": 0, "least_gap_within_one_spin_at_the_k_point_eV": 3.61, "energies_of_other_net_spins_above_it_unrelaxed_eV": {"2 μB": 3.52}}, "top_of_the_host's_phonon_bands_in_r²SCAN": "820 cm⁻¹, from the force constants of a perfect cell of 144 sites. Those lack the long-range field of the longest longitudinal optical waves, which may lie higher, or in a gap. Without that field a gap among the optical bands can also close, and a mode in it then isn't listed.", "local_modes": "In r²SCAN none was found about N#1, whose motion is shared among the host's own modes, or only weakly localised.", "light_atoms_in_r²SCAN": [{"atom": "N#1", "neighbours_Å": {"O#2": 1.525, "Hf#3": 2.149, "Hf#4": 2.247, "Hf#5": 2.331}, "principal_axes": [{"axis": "0.72 0.31 -0.62", "force_constant_eV/Å²": 22.5, "own_wavenumber_cm⁻¹": 660, "quartiles_cm⁻¹": [600, 690, 770]}, {"axis": "-0.49 -0.40 -0.77", "force_constant_eV/Å²": 18.0, "own_wavenumber_cm⁻¹": 590, "quartiles_cm⁻¹": [360, 630, 710]}, {"axis": "0.49 -0.86 0.14", "force_constant_eV/Å²": 7.21, "own_wavenumber_cm⁻¹": 374, "quartiles_cm⁻¹": [310, 330, 410]}]}], "own_wavenumber_of_N#1_along_its_stiffest_axis": {"by_method_cm⁻¹": {"r²SCAN": 660, "HSE06": 679, "PBEsol": 650, "RPBE": 656}, "methods'_range_as_%_of_their_mean": 4.3}, "bonds_by_method_Å": {"N#1–O#2": {"r²SCAN": 1.525, "HSE06": 1.493, "PBEsol": 1.502, "RPBE": 1.527}}, "host_crystal": {"primitive_cell_Å": ["5.1136 0.0000 -0.0068", "0.0000 5.1816 0.0000", "-0.8647 0.0000 5.2237"], "supercell_matrices": {"96 sites": [[0, 0, -2], [2, 0, 1], [-1, -2, 0]]}}, "run_times": ["r²SCAN relaxation, force constants and local modes, in VASP, in the small cell (95 atoms): 8,713 s on 16 vCPUs (Intel Xeon).", "HSE06 relaxation and displacements, in VASP, in the small cell (95 atoms): 5,208 s on 32 vCPUs (AMD EPYC).", "PBEsol relaxation and displacements, in VASP, in the small cell (95 atoms): 1,042 s on 16 vCPUs (AMD EPYC).", "RPBE relaxation and displacements, in VASP, in the small cell (95 atoms): 1,097 s on 16 vCPUs (AMD EPYC).", "r²SCAN single point at another spin, in VASP, in the small cell (95 atoms): 244 s on 32 vCPUs (AMD EPYC)."]}